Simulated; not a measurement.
{"series": "Guests at the Σ17 (530)[001] symmetric tilt boundary of Mo (bcc)", "what_changes": "the guest", "about": "These values are gathered from the members' own records, and the series may have further members that aren't given here. A pair of members is compared in the methods that have both. The methods disagree on it if two put it in opposite orders, each by more than any stated margin, and it's otherwise too close to tell if one is within that margin. Signs are counted likewise. A percentage is null where the mean size is within the margin. Agreement between methods doesn't show that they're right.", "quantities": [{"quantity": "segregation energy, in eV: the guest's lowest form at the boundary less its lowest in the bulk, so negative where it's bound", "methods_and_checks": [{"for": ["H", "B", "C", "N", "O", "F", "Mg", "Al", "Si", "P", "S", "Cl", "Ar", "Sc", "Ti", "Ni", "Cu", "Zn", "Ga", "Ge", "As", "Y", "Zr", "Nb", "Ru", "Rh", "Pd", "Ag", "In", "Sn", "Sb", "Hf", "Ta", "W", "Re", "Ir", "Pt", "Au", "Bi"], "about": "r²SCAN relaxations, from a learned potential's search, with the other methods as single points on those structures, scaled to their own lattices. They're at 0 K, with one guest in a small periodic cell. In our tests on 14 cases in metals, twice the area moved the lowest segregation energy by 0.04 eV on average (6% of the mean size, and at most 0.20 eV), and the change in the work of separation by 0.05 eV on average (5% of the mean size, and at most 0.39 eV). Harder searches on other potentials found a form over 0.05 eV lower, in the bulk or at the boundary, in none of 40 random cases, and on the faces in 1 of 40. This sort missed its lab check, of segregation energies in metals. Differences between guests' enthalpies in one metal were off by 0.43 eV, or 139% of their measured size. The median of three of our higher-energy boundaries stood for a polycrystal. Ours is the lowest site's energy at 0 K, while a measurement is made hot, and averages over many sites."}, {"for": ["Cr", "Mn"], "about": "r²SCAN relaxations, from a learned potential's search, with the other methods as single points on those structures, scaled to their own lattices. They're at 0 K, with one guest in a small periodic cell. In our tests on 14 cases in metals, twice the area moved the lowest segregation energy by 0.04 eV on average (6% of the mean size, and at most 0.20 eV), and the change in the work of separation by 0.05 eV on average (5% of the mean size, and at most 0.39 eV). Harder searches on other potentials found a form over 0.05 eV lower, in the bulk or at the boundary, in none of 40 random cases, and on the faces in 1 of 40. This sort missed its lab check, of segregation energies in metals. Differences between guests' enthalpies in one metal were off by 0.43 eV, or 139% of their measured size. The median of three of our higher-energy boundaries stood for a polycrystal. Ours is the lowest site's energy at 0 K, while a measurement is made hot, and averages over many sites."}], "members": [{"member": "H", "r²SCAN": -0.81, "PBEsol": -0.86, "RPBE": -0.78}, {"member": "B", "r²SCAN": -3.23, "PBEsol": -3.19, "RPBE": -2.95}, {"member": "C", "r²SCAN": -2.28, "PBEsol": -2.22, "RPBE": -2.02}, {"member": "N", "r²SCAN": -1.95, "PBEsol": -1.89, "RPBE": -1.79}, {"member": "O", "r²SCAN": -2.3, "PBEsol": -2.23, "RPBE": -2.09}, {"member": "F", "r²SCAN": -2.38, "PBEsol": -2.21, "RPBE": -2.07}, {"member": "Mg", "r²SCAN": -0.36, "PBEsol": -0.29, "RPBE": -0.32}, {"member": "Al", "r²SCAN": -0.16, "PBEsol": -0.11, "RPBE": -0.13}, {"member": "Si", "r²SCAN": -0.64, "PBEsol": -0.51, "RPBE": -0.57}, {"member": "P", "r²SCAN": -1.88, "PBEsol": -1.6, "RPBE": -1.75}, {"member": "S", "r²SCAN": -2.52, "PBEsol": -2.2, "RPBE": -2.22}, {"member": "Cl", "r²SCAN": -2.05, "PBEsol": -1.7, "RPBE": -1.77}, {"member": "Ar", "r²SCAN": -2.09, "PBEsol": -1.64, "RPBE": -1.83}, {"member": "Sc", "r²SCAN": -0.48, "PBEsol": -0.39, "RPBE": -0.45}, {"member": "Ti", "r²SCAN": 0.08, "PBEsol": 0.11, "RPBE": 0.09}, {"member": "Cr", "r²SCAN": -0.42, "PBEsol": -0.41, "RPBE": -0.37}, {"member": "Mn", "r²SCAN": -0.41, "PBEsol": -0.66, "RPBE": -0.51}, {"member": "Ni", "r²SCAN": -1.28, "PBEsol": -1.16, "RPBE": -1.11}, {"member": "Cu", "r²SCAN": -0.93, "PBEsol": -0.8, "RPBE": -0.77}, {"member": "Zn", "r²SCAN": -0.55, "PBEsol": -0.43, "RPBE": -0.43}, {"member": "Ga", "r²SCAN": -0.47, "PBEsol": -0.35, "RPBE": -0.38}, {"member": "Ge", "r²SCAN": -0.67, "PBEsol": -0.54, "RPBE": -0.58}, {"member": "As", "r²SCAN": -1.03, "PBEsol": -0.86, "RPBE": -0.91}, {"member": "Y", "r²SCAN": -1.41, "PBEsol": -1.26, "RPBE": -1.31}, {"member": "Zr", "r²SCAN": -0.72, "PBEsol": -0.64, "RPBE": -0.64}, {"member": "Nb", "r²SCAN": -0.21, "PBEsol": -0.17, "RPBE": -0.17}, {"member": "Ru", "r²SCAN": -1.11, "PBEsol": -1.03, "RPBE": -1.02}, {"member": "Rh", "r²SCAN": -1.37, "PBEsol": -1.25, "RPBE": -1.23}, {"member": "Pd", "r²SCAN": -1.24, "PBEsol": -1.12, "RPBE": -1.11}, {"member": "Ag", "r²SCAN": -0.89, "PBEsol": -0.83, "RPBE": -0.85}, {"member": "In", "r²SCAN": -0.75, "PBEsol": -0.74, "RPBE": -0.77}, {"member": "Sn", "r²SCAN": -0.76, "PBEsol": -0.77, "RPBE": -0.78}, {"member": "Sb", "r²SCAN": -0.87, "PBEsol": -0.89, "RPBE": -0.9}, {"member": "Hf", "r²SCAN": -0.52, "PBEsol": -0.46, "RPBE": -0.5}, {"member": "Ta", "r²SCAN": -0.1, "PBEsol": -0.08, "RPBE": -0.08}, {"member": "W", "r²SCAN": 0.03, "PBEsol": 0.03, "RPBE": 0.03}, {"member": "Re", "r²SCAN": -0.31, "PBEsol": -0.31, "RPBE": -0.31}, {"member": "Ir", "r²SCAN": -1.35, "PBEsol": -1.24, "RPBE": -1.25}, {"member": "Pt", "r²SCAN": -1.39, "PBEsol": -1.28, "RPBE": -1.27}, {"member": "Au", "r²SCAN": -1.16, "PBEsol": -1.04, "RPBE": -1.04}, {"member": "Bi", "r²SCAN": -1.43, "PBEsol": -1.41, "RPBE": -1.42}], "agreement": {"margin": 0.05, "PBEsol against r²SCAN": {"on_each_member's_sign": {"agree": 40, "disagree": 0, "too_close_to_tell": 1}, "on_each_pair's_order": {"agree": 760, "disagree": 10, "too_close_to_tell": 50}, "mean_difference": 0.0912, "mean_absolute_difference_as_percent_of_the_mean_size": 9.9, "mean_absolute_difference_in_changes_between_members_as_percent_of_their_mean_size": 13.2}, "RPBE against r²SCAN": {"on_each_member's_sign": {"agree": 40, "disagree": 0, "too_close_to_tell": 1}, "on_each_pair's_order": {"agree": 771, "disagree": 4, "too_close_to_tell": 45}, "mean_difference": 0.0985, "mean_absolute_difference_as_percent_of_the_mean_size": 9.8, "mean_absolute_difference_in_changes_between_members_as_percent_of_their_mean_size": 12.7}}}, {"quantity": "change in the ideal work of separation, in eV for each guest, when the boundary is parted into two free faces, with the guest in its lowest form on or just under either face", "methods_and_checks": [{"for": ["H", "B", "C", "N", "O", "F", "Mg", "Al", "Si", "P", "S", "Cl", "Ar", "Sc", "Ti", "Ni", "Cu", "Zn", "Ga", "Ge", "As", "Y", "Zr", "Nb", "Ru", "Rh", "Pd", "Ag", "In", "Sn", "Sb", "Hf", "Ta", "W", "Re", "Ir", "Pt", "Au", "Bi"], "about": "r²SCAN relaxations, from a learned potential's search, with the other methods as single points on those structures, scaled to their own lattices. They're at 0 K, with one guest in a small periodic cell. In our tests on 14 cases in metals, twice the area moved the lowest segregation energy by 0.04 eV on average (6% of the mean size, and at most 0.20 eV), and the change in the work of separation by 0.05 eV on average (5% of the mean size, and at most 0.39 eV). Harder searches on other potentials found a form over 0.05 eV lower, in the bulk or at the boundary, in none of 40 random cases, and on the faces in 1 of 40. This sort passed its lab check, of the sign of a guest's effect on cohesion in metals. Most of those measurements are loose, and the size of the change is unchecked."}, {"for": ["Cr", "Mn"], "about": "r²SCAN relaxations, from a learned potential's search, with the other methods as single points on those structures, scaled to their own lattices. They're at 0 K, with one guest in a small periodic cell. In our tests on 14 cases in metals, twice the area moved the lowest segregation energy by 0.04 eV on average (6% of the mean size, and at most 0.20 eV), and the change in the work of separation by 0.05 eV on average (5% of the mean size, and at most 0.39 eV). Harder searches on other potentials found a form over 0.05 eV lower, in the bulk or at the boundary, in none of 40 random cases, and on the faces in 1 of 40. This sort passed its lab check, of the sign of a guest's effect on cohesion in metals. Most of those measurements are loose, and the size of the change is unchecked."}], "members": [{"member": "H", "r²SCAN": -0.62, "PBEsol": -0.53, "RPBE": -0.59}, {"member": "B", "r²SCAN": 0.17, "PBEsol": 0.23, "RPBE": 0.21}, {"member": "C", "r²SCAN": -0.31, "PBEsol": -0.26, "RPBE": -0.33}, {"member": "N", "r²SCAN": -0.81, "PBEsol": -0.81, "RPBE": -0.82}, {"member": "O", "r²SCAN": -2.32, "PBEsol": -2.23, "RPBE": -2.44}, {"member": "F", "r²SCAN": -3.27, "PBEsol": -3.39, "RPBE": -3.49}, {"member": "Mg", "r²SCAN": -1.84, "PBEsol": -1.96, "RPBE": -1.7}, {"member": "Al", "r²SCAN": -1.05, "PBEsol": -1.11, "RPBE": -0.97}, {"member": "Si", "r²SCAN": -1.12, "PBEsol": -1.06, "RPBE": -1.04}, {"member": "P", "r²SCAN": -1.51, "PBEsol": -1.41, "RPBE": -1.39}, {"member": "S", "r²SCAN": -2.32, "PBEsol": -2.12, "RPBE": -2.21}, {"member": "Cl", "r²SCAN": -4.45, "PBEsol": -4.13, "RPBE": -4.44}, {"member": "Ar", "r²SCAN": -6.56, "PBEsol": -6.3, "RPBE": -6.55}, {"member": "Sc", "r²SCAN": -1.22, "PBEsol": -1.3, "RPBE": -1.11}, {"member": "Ti", "r²SCAN": -0.35, "PBEsol": -0.41, "RPBE": -0.33}, {"member": "Cr", "r²SCAN": -0.46, "PBEsol": 0.32, "RPBE": 0.0}, {"member": "Mn", "r²SCAN": -0.84, "PBEsol": -0.12, "RPBE": -0.45}, {"member": "Ni", "r²SCAN": -0.24, "PBEsol": -0.32, "RPBE": -0.34}, {"member": "Cu", "r²SCAN": -0.73, "PBEsol": -0.82, "RPBE": -0.85}, {"member": "Zn", "r²SCAN": -1.23, "PBEsol": -1.33, "RPBE": -1.33}, {"member": "Ga", "r²SCAN": -1.32, "PBEsol": -1.4, "RPBE": -1.35}, {"member": "Ge", "r²SCAN": -1.69, "PBEsol": -1.65, "RPBE": -1.62}, {"member": "As", "r²SCAN": -2.44, "PBEsol": -2.29, "RPBE": -2.3}, {"member": "Y", "r²SCAN": -2.14, "PBEsol": -2.15, "RPBE": -1.96}, {"member": "Zr", "r²SCAN": -0.55, "PBEsol": -0.6, "RPBE": -0.48}, {"member": "Nb", "r²SCAN": 0.01, "PBEsol": -0.02, "RPBE": 0.02}, {"member": "Ru", "r²SCAN": 0.15, "PBEsol": 0.2, "RPBE": 0.07}, {"member": "Rh", "r²SCAN": -0.12, "PBEsol": -0.15, "RPBE": -0.23}, {"member": "Pd", "r²SCAN": -0.76, "PBEsol": -0.77, "RPBE": -0.88}, {"member": "Ag", "r²SCAN": -1.72, "PBEsol": -1.67, "RPBE": -1.78}, {"member": "In", "r²SCAN": -2.05, "PBEsol": -2.05, "RPBE": -1.99}, {"member": "Sn", "r²SCAN": -2.12, "PBEsol": -2.06, "RPBE": -2.01}, {"member": "Sb", "r²SCAN": -2.68, "PBEsol": -2.48, "RPBE": -2.48}, {"member": "Hf", "r²SCAN": -0.3, "PBEsol": -0.41, "RPBE": -0.29}, {"member": "Ta", "r²SCAN": 0.09, "PBEsol": 0.04, "RPBE": 0.09}, {"member": "W", "r²SCAN": -0.02, "PBEsol": -0.01, "RPBE": -0.02}, {"member": "Re", "r²SCAN": 0.28, "PBEsol": 0.28, "RPBE": 0.25}, {"member": "Ir", "r²SCAN": 0.23, "PBEsol": 0.19, "RPBE": 0.12}, {"member": "Pt", "r²SCAN": -0.38, "PBEsol": -0.41, "RPBE": -0.49}, {"member": "Au", "r²SCAN": -1.36, "PBEsol": -1.37, "RPBE": -1.5}, {"member": "Bi", "r²SCAN": -3.41, "PBEsol": -3.22, "RPBE": -3.21}], "agreement": {"margin": 0.05, "PBEsol against r²SCAN": {"on_each_member's_sign": {"agree": 37, "disagree": 1, "too_close_to_tell": 3}, "on_each_pair's_order": {"agree": 767, "disagree": 24, "too_close_to_tell": 29}, "mean_difference": 0.0566, "mean_absolute_difference_as_percent_of_the_mean_size": 8.4, "mean_absolute_difference_in_changes_between_members_as_percent_of_their_mean_size": 12.1}, "RPBE against r²SCAN": {"on_each_member's_sign": {"agree": 38, "disagree": 0, "too_close_to_tell": 3}, "on_each_pair's_order": {"agree": 772, "disagree": 14, "too_close_to_tell": 34}, "mean_difference": 0.0285, "mean_absolute_difference_as_percent_of_the_mean_size": 7.5, "mean_absolute_difference_in_changes_between_members_as_percent_of_their_mean_size": 10.1}}}]}